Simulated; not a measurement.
{"material": "P4₁2₁2 MgAs₄(100) on F-43m AlSb(110)", "family": "junctions of semiconductors and insulators", "design": {"substrate": "AlSb", "film": "MgAs4", "fit": 1}, "method": "One abrupt interface between two stoichiometric slabs in vacuum, at 0 K, with the film strained to the substrate. Indices are on the axes of each space group's standard setting. Each crystal was relaxed beforehand in r²SCAN+rVV10 in VASP. The learned potential PET-MAD ranked its faces and endings, and with D3 chose the arrangement, and but for magnetic metals and some other magnets set the film's thinning and inner displacements and each slab's far face, which DFT holds as they are. r²SCAN+rVV10 in our DFT code (PAW, 480 eV, dipole correction) relaxed up to 6 Å on each side of the interface, and the same atoms of each slab alone, for up to three pairs of endings. The values are those of the pair with the highest work of separation less the cost of its two cuts, which is the potential's less what the bare slabs gain in DFT. Band edges are those of the unstrained bulk crystals in HSE06, plus any spin–orbit shift from r²SCAN in VASP, lined up by the atoms' potentials in each slab's middle, and followed to the interface along any field there.", "check_against_measurements": {"summary": "The valence offsets were compared with published measurements on 103 pairs, whatever face was measured, and the conduction offsets on 40, many of them derived from measured gaps. They were 0.91 and 0.93 eV off (root mean square). Half of the valence offsets were within 0.38 eV, but 19 missed by over 1 eV, and the worst by 3.9 eV. Sorted afterwards, those with a face that is said to be made neutral by a partly filled plane, or with a warning of a field, did no better than predicting no change, and those with a gap of over 6 eV were about 1.2 eV off. The work and the dipole are unchecked. About a fifth of the library was added after this comparison: most of its magnets, ordered alloys and semimetals, every crystal of over 24 atoms, and those with Pr, Nd or a noble gas.", "properties": {"valence offset": {"bar": "missed, with a mean error in a change of 0.92 eV, against a bar of 0.35 and 1.76 for predicting no change", "least_change_taken_as_resolved": "0.95 eV"}, "conduction offset": {"bar": "missed, with a mean error in a change of 0.70 eV, against a bar of 0.35 and 1.42 for predicting no change", "least_change_taken_as_resolved": "0.95 eV"}}}, "known_limit": "Our DFT code often warns that a k-mesh, which is shifted off Γ, lacks the crystal's symmetry. For 107 bulk crystals with that warning, the HSE06 gaps were within 0.1 eV of VASP's. Its effect on the slabs is untested.", "warnings": ["Nothing tests how far the two crystals would react in time, or whether this interface could be grown. Other faces, endings or oxygen contents can give very different values."], "caution": "Some of these results are doubtful; see the notes after them.", "substrate": {"formula": "AlSb", "space_group": "F-43m", "lattice_lengths_A": [6.165, 6.165, 6.165], "face": "(110)", "cells_in_the_ending": 1, "outer_planes_before_relaxing": "AlSb, AlSb at 2.2 Å", "on_the_relaxed_bare_face": "each element's outermost atom lies at a depth of 0.0 Å for Sb and 0.8 Å for Al", "hse06_gap_eV": 1.55, "r2scan_rvv10_gap_without_spin_orbit_coupling_eV": 1.45, "spin_orbit_coupling_included": true, "bare_ionisation_energy_eV": 5.07, "bare_electron_affinity_eV": 3.51}, "film": {"formula": "MgAs4", "space_group": "P4_12_12", "lattice_lengths_A": [5.401, 5.401, 15.846], "face": "(100)", "cells_in_the_ending": 1, "outer_planes_before_relaxing": "Mg, As at 0.9 Å, As₂ at 1.5 Å, As at 2.0 Å (the cut goes through a plane of As₃, and leaves it partly filled, with As)", "on_the_relaxed_bare_face": "each element's outermost atom lies at a depth of 0.0 Å for As and 0.2 Å for Mg", "note": "The lattice lengths are the unstrained crystal's, and the bare levels the strained film's.", "hse06_gap_eV": 1.4, "r2scan_rvv10_gap_without_spin_orbit_coupling_eV": 1.08, "spin_orbit_coupling_included": true, "bare_ionisation_energy_eV": 4.71, "bare_electron_affinity_eV": 3.31}, "fit": "2 cells of MgAs₄(100) on 6 of AlSb(110), with [010] along [1-1-1], in 161.3 Å² and 312 atoms; the film is strained by −1.1% and −4.7% in the plane and +2.2% along its normal", "values": {"valence_offset_eV": 0.13, "conduction_offset_eV": -0.02, "work_of_separation_J_per_m2": 0.48, "shortest_distance_across_A": 2.47, "interface_dipole_eV": -0.22, "alignment": "between types I and II, as the two conduction edges are nearly level"}, "standard_errors": {}, "definitions": {"valence_offset_eV": "The film's valence edge less the substrate's.", "conduction_offset_eV": "The film's conduction edge less the substrate's.", "work_of_separation_J_per_m2": "The energy to part the interface into two relaxed slabs, with the film still strained.", "shortest_distance_across_A": "The shortest distance between an atom of the substrate and one of the film.", "interface_dipole_eV": "How far joining raises the film's levels against the substrate's, from where a common vacuum level puts them."}, "search": ["the learned potential PET-MAD, with D3's dispersion, relaxed 64 placings of 2 pairs of endings, and has a work of separation of 0.51 J/m² for this one", "AlSb ends, before relaxing and in one cell of its face, in AlSb, AlSb at 2.2 Å", "MgAs₄ ends, before relaxing and in one cell of its face, in Mg, As at 0.9 Å, As₂ at 1.5 Å, As at 2.0 Å (the cut goes through a plane of As₃, and leaves it partly filled, with As)", "MgAs₄ is chiral, and the search may have laid it in either hand"], "other_endings": ["in the same DFT with MgAs₄ ending in Mg, As at 1.1 Å, As at 1.5 Å, As at 2.0 Å (the cut goes through a plane of As₂, and leaves it partly filled, with As), which ranks 0.06 J/m² behind: valence offset +0.28 eV, conduction offset +0.13 eV, dipole +0.25 eV and work of separation 0.37 J/m², with a bare ionisation energy of 5.04 eV for MgAs₄ and As–Al nearest across (its joined cell's furthest atom, of Mg, moved 2.11 Å; less sure, for a field in a slab, next to no gap in the joined cell, states deep in a bare slab's gap and a rearranged joined cell)"], "bonding": "shortest distance across 2.47 Å (As–Al, the film's atom first); contacts within 1.17 times their covalent radii and 0.7 Å of both atoms' shortest: As–Al 2.5 per nm² at 2.47–2.79 Å, As–Sb 1.2 per nm² at 2.72–2.80 Å, Mg–Sb 1.9 per nm² at 2.82–3.22 Å, Mg–Al 0.6 per nm² at 3.06 Å", "structure": {"cell_A": [[8.719, 6.165, 0.0], [-8.719, 12.33, 0.0], [0.0, 0.0, 64.0]], "symbols": "Al Sb Al Sb Al Sb Al Sb Al Sb Al Sb Al Sb Al Sb Al Sb Al Sb Al Sb Al Sb Al Sb Al Sb Al Sb Al Sb Al Sb Al Sb Al Sb Al Sb Al Sb Al Sb Al Sb Al Sb Al Sb Al Sb Al Sb Al Sb Al Sb Al Sb Al Sb Al Sb Al Sb Al Sb Al Sb Al Sb Al Sb Al Sb Al Sb Al Sb Al Sb Al Sb Al Sb Al Sb Al Sb Al Sb Al Sb Al Sb Al Sb Al Sb Al Sb Al Sb Al Sb Al Sb Al Sb Al Sb Al Sb Al Sb Al Sb Al Sb Al Sb Al Sb Al Sb Al Sb Al Sb Al Sb Mg As As As As Mg As As As As As As As As Mg Mg As As As As As As As As Mg Mg As As As As As As As As Mg Mg As As As As As As As As Mg Mg As As As As As As As As Mg Mg As As As As As As As As Mg Mg As As As As As As As As Mg Mg As As As As As As As As Mg As As As As Mg Mg As As As As Mg As As As As As As As As Mg Mg As As As As As As As As Mg Mg As As As As As As As As Mg Mg As As As As As As As As Mg Mg As As As As As As As As Mg Mg As As As As As As As As Mg Mg As As As As As As As As Mg Mg As As As As As As As As Mg As As As As Mg", "substrate_atoms": 132, "positions_from_the_learned_potential_A": [[-4.37, 6.65, 8.5], [-2.18, 7.9, 7.69], [-2.18, 9.22, 10.02], [-4.36, 10.77, 10.16], [-4.36, 6.19, 12.32], [-2.18, 7.74, 12.27], [-2.18, 9.25, 14.47], [-4.36, 10.79, 14.47], [-4.36, 6.17, 16.65], [-2.18, 7.71, 16.65], [-2.18, 9.25, 18.83], [-4.36, 10.79, 18.83], [4.36, 12.33, 21.01], [-2.18, 7.71, 21.01], [-2.18, 9.25, 23.19], [-4.36, 10.79, 23.19], [-4.36, 6.24, 25.32], [-2.15, 7.75, 25.42], [-2.14, 9.52, 27.46], [-4.39, 10.88, 27.46], [4.0, 12.33, 29.74], [-2.45, 7.74, 29.39], [-4.37, 12.82, 8.5], [-2.18, 14.06, 7.69], [-2.18, 15.39, 10.02], [4.36, 4.61, 10.16], [-4.36, 12.35, 12.32], [-2.18, 13.9, 12.27], [-2.18, 15.41, 14.47], [4.36, 4.62, 14.47], [-4.36, 12.33, 16.65], [-2.18, 13.87, 16.65], [-2.18, 15.41, 18.83], [4.36, 4.62, 18.83], [-4.36, 12.33, 21.01], [-2.18, 13.87, 21.01], [-2.18, 15.41, 23.19], [4.36, 4.62, 23.19], [-4.36, 12.41, 25.29], [-2.15, 13.88, 25.4], [-2.15, 15.21, 27.75], [4.37, 4.42, 27.48], [-4.21, 12.76, 29.28], [-2.13, 14.05, 30.18], [-0.01, 0.49, 8.5], [2.18, 1.73, 7.69], [2.18, 3.06, 10.02], [0.0, 4.61, 10.16], [-0.0, 0.02, 12.32], [2.18, 1.57, 12.27], [2.18, 3.08, 14.47], [0.0, 4.62, 14.47], [-0.0, 0.0, 16.65], [2.18, 1.54, 16.65], [2.18, 3.08, 18.83], [-0.0, 4.62, 18.83], [8.72, 6.17, 21.01], [2.18, 1.54, 21.01], [2.18, 3.08, 23.19], [0.0, 4.62, 23.19], [-0.01, 18.43, 25.38], [2.13, 1.53, 25.39], [2.18, 2.93, 27.66], [-0.04, 4.47, 27.58], [0.11, 0.32, 29.09], [2.24, 1.59, 30.01], [-0.01, 6.65, 8.5], [2.18, 7.9, 7.69], [2.18, 9.22, 10.02], [0.0, 10.77, 10.16], [-0.0, 6.19, 12.32], [2.18, 7.74, 12.27], [2.18, 9.25, 14.47], [-0.0, 10.79, 14.47], [-0.0, 6.17, 16.65], [2.18, 7.71, 16.65], [2.18, 9.25, 18.83], [-0.0, 10.79, 18.83], [-0.0, 6.17, 21.01], [2.18, 7.71, 21.01], [2.18, 9.25, 23.19], [-0.0, 10.79, 23.19], [-0.01, 6.15, 25.38], [2.17, 7.68, 25.37], [2.14, 9.32, 27.46], [0.06, 10.95, 27.72], [-0.02, 6.56, 29.25], [2.39, 7.69, 29.54], [-0.01, 12.82, 8.5], [2.18, 14.06, 7.69], [2.18, 15.39, 10.02], [0.0, 16.94, 10.16], [-0.0, 12.35, 12.32], [2.18, 13.9, 12.27], [2.18, 15.41, 14.47], [-0.0, 16.95, 14.47], [-0.0, 12.33, 16.65], [2.18, 13.87, 16.65], [2.18, 15.41, 18.83], [-0.0, 16.95, 18.83], [-0.0, 12.33, 21.01], [2.18, 13.87, 21.01], [2.18, 15.41, 23.19], [-0.0, 16.95, 23.19], [0.02, 12.32, 25.4], [2.18, 13.88, 25.35], [-6.45, 9.16, 27.58], [0.03, 16.78, 27.49], [0.17, 12.65, 29.88], [2.29, 14.33, 30.01], [4.35, 6.65, 8.5], [6.54, 7.9, 7.69], [6.54, 9.22, 10.02], [4.36, 10.77, 10.16], [4.36, 6.19, 12.32], [6.54, 7.74, 12.27], [6.54, 9.25, 14.47], [4.36, 10.79, 14.47], [4.36, 6.17, 16.65], [6.54, 7.71, 16.65], [6.54, 9.25, 18.83], [4.36, 10.79, 18.83], [4.36, 6.17, 21.01], [6.54, 7.71, 21.01], [6.54, 9.25, 23.19], [4.36, 10.79, 23.19], [4.34, 6.11, 25.39], [6.52, 7.64, 25.27], [6.36, 9.31, 27.29], [4.26, 10.89, 27.5], [4.34, 5.91, 29.64], [6.44, 7.6, 29.25], [3.35, 12.15, 56.11], [3.36, 9.5, 56.31], [-1.82, 2.74, 55.84], [1.18, 13.37, 55.58], [1.33, 9.69, 55.01], [1.97, 15.42, 54.12], [4.93, 9.1, 54.48], [4.06, 5.34, 54.16], [1.58, 11.8, 53.74], [-2.19, 15.01, 53.58], [-3.11, 4.97, 53.22], [7.55, 6.4, 53.05], [-4.87, 8.31, 52.61], [-0.1, 14.95, 52.38], [3.72, 7.48, 52.42], [3.62, 12.03, 51.7], [-7.92, 12.33, 51.64], [6.01, 6.83, 51.24], [-0.42, 13.05, 50.89], [3.41, 9.58, 50.73], [0.02, 16.47, 50.53], [-1.9, 2.72, 50.28], [1.81, 13.13, 50.06], [1.27, 9.6, 49.66], [6.33, 4.75, 49.55], [1.96, 15.55, 48.95], [4.85, 9.16, 48.85], [4.0, 5.43, 48.45], [1.66, 11.55, 48.23], [-2.17, 14.94, 47.98], [-3.12, 5.03, 47.77], [7.52, 6.45, 47.52], [-4.92, 8.36, 47.3], [-0.02, 14.98, 46.9], [3.65, 7.5, 46.79], [3.66, 12.11, 46.19], [-7.95, 12.33, 46.09], [5.98, 6.82, 45.69], [-0.4, 13.02, 45.47], [3.43, 9.65, 45.22], [0.02, 16.47, 45.01], [-1.9, 2.72, 44.76], [1.81, 13.13, 44.54], [1.27, 9.6, 44.14], [6.33, 4.75, 44.03], [1.96, 15.55, 43.43], [4.85, 9.16, 43.33], [4.0, 5.43, 42.93], [1.66, 11.55, 42.71], [-2.17, 14.94, 42.46], [-3.12, 5.03, 42.25], [7.52, 6.45, 42.0], [-4.92, 8.36, 41.78], [-0.02, 14.98, 41.38], [3.65, 7.5, 41.27], [3.66, 12.11, 40.67], [-7.95, 12.33, 40.57], [5.98, 6.82, 40.17], [-0.4, 13.02, 39.95], [3.43, 9.65, 39.7], [0.02, 16.47, 39.49], [-1.9, 2.72, 39.24], [1.81, 13.13, 39.02], [1.27, 9.6, 38.62], [6.33, 4.75, 38.51], [1.96, 15.55, 37.91], [4.85, 9.16, 37.81], [4.0, 5.43, 37.41], [1.66, 11.55, 37.19], [-2.08, 14.93, 36.98], [-3.15, 5.03, 36.73], [7.57, 6.43, 36.56], [-4.9, 8.41, 36.22], [0.07, 14.98, 35.83], [3.56, 7.51, 35.84], [3.56, 12.19, 35.15], [-7.92, 12.3, 35.11], [5.91, 6.86, 34.85], [-0.4, 13.07, 34.39], [3.27, 9.66, 34.31], [0.27, 16.43, 33.9], [-1.92, 2.77, 33.96], [1.8, 13.26, 33.36], [1.09, 9.79, 33.26], [-2.3, 16.85, 33.58], [4.75, 9.19, 32.49], [4.4, 4.82, 31.86], [1.61, 11.55, 31.65], [-3.14, 4.98, 31.3], [6.06, 6.97, 31.93], [-1.01, 9.07, 56.11], [-1.0, 6.42, 56.31], [2.54, 5.83, 55.84], [-3.18, 10.28, 55.58], [-3.02, 6.6, 55.01], [-2.39, 12.34, 54.12], [0.57, 6.02, 54.48], [-0.3, 2.26, 54.16], [-2.78, 8.72, 53.74], [-6.55, 11.93, 53.58], [1.25, 8.05, 53.22], [3.19, 3.32, 53.05], [-0.52, 11.39, 52.61], [-4.46, 11.87, 52.38], [-0.63, 4.4, 52.42], [-0.74, 8.94, 51.7], [-3.56, 15.41, 51.64], [1.65, 3.74, 51.24], [-4.78, 9.96, 50.89], [-0.95, 6.5, 50.73], [-4.34, 13.39, 50.53], [2.45, 5.8, 50.28], [-2.55, 10.05, 50.06], [-3.09, 6.52, 49.66], [1.97, 1.67, 49.55], [-2.4, 12.46, 48.95], [0.49, 6.08, 48.85], [-0.36, 2.35, 48.45], [-2.7, 8.47, 48.23], [-6.53, 11.85, 47.98], [1.24, 8.11, 47.77], [3.16, 3.37, 47.52], [-0.56, 11.44, 47.3], [-4.37, 11.89, 46.9], [-0.71, 4.42, 46.79], [-0.7, 9.03, 46.19], [-3.59, 15.41, 46.09], [1.62, 3.74, 45.69], [-4.76, 9.94, 45.47], [-0.93, 6.56, 45.22], [-4.34, 13.39, 45.01], [2.45, 5.8, 44.76], [-2.55, 10.05, 44.54], [-3.09, 6.52, 44.14], [1.97, 1.67, 44.03], [-2.4, 12.46, 43.43], [0.49, 6.08, 43.33], [-0.36, 2.35, 42.93], [-2.7, 8.47, 42.71], [-6.53, 11.85, 42.46], [1.24, 8.11, 42.25], [3.16, 3.37, 42.0], [-0.56, 11.44, 41.78], [-4.37, 11.89, 41.38], [-0.71, 4.42, 41.27], [-0.7, 9.03, 40.67], [-3.59, 15.41, 40.57], [1.62, 3.74, 40.17], [-4.76, 9.94, 39.95], [-0.93, 6.56, 39.7], [-4.34, 13.39, 39.49], [2.45, 5.8, 39.24], [-2.55, 10.05, 39.02], [-3.09, 6.52, 38.62], [1.97, 1.67, 38.51], [-2.4, 12.46, 37.91], [0.49, 6.08, 37.81], [-0.36, 2.35, 37.41], [-2.7, 8.47, 37.19], [-6.47, 11.85, 36.96], [1.15, 8.11, 36.72], [3.14, 3.41, 36.51], [-0.55, 11.49, 36.24], [-4.33, 11.87, 35.81], [-0.69, 4.43, 35.86], [-0.84, 9.09, 35.13], [-3.61, 15.28, 35.18], [1.71, 3.95, 34.66], [-4.83, 9.98, 34.36], [-0.89, 6.43, 34.23], [-4.18, 13.33, 33.9], [2.73, 5.85, 33.45], [-2.61, 10.33, 33.34], [-3.08, 6.54, 33.17], [2.01, 1.73, 33.35], [0.51, 6.0, 32.25], [-0.34, 1.91, 32.28], [-2.14, 8.44, 31.97], [0.48, 8.32, 31.41], [-0.84, 3.78, 30.58]], "relaxed_positions_A": [[-4.37, 6.65, 8.5], [-2.18, 7.9, 7.69], [-2.18, 9.22, 10.02], [-4.36, 10.77, 10.16], [-4.36, 6.19, 12.32], [-2.18, 7.74, 12.27], [-2.18, 9.25, 14.47], [-4.36, 10.79, 14.47], [-4.36, 6.17, 16.65], [-2.18, 7.71, 16.65], [-2.18, 9.25, 18.83], [-4.36, 10.79, 18.83], [4.36, 12.33, 21.01], [-2.18, 7.71, 21.01], [-2.18, 9.25, 23.19], [-4.36, 10.79, 23.19], [-4.36, 6.22, 25.35], [-2.16, 7.75, 25.4], [-2.12, 9.45, 27.49], [-4.36, 10.85, 27.49], [3.91, 12.3, 29.86], [-2.45, 7.66, 29.42], [-4.37, 12.82, 8.5], [-2.18, 14.06, 7.69], [-2.18, 15.39, 10.02], [4.36, 4.61, 10.16], [-4.36, 12.35, 12.32], [-2.18, 13.9, 12.27], [-2.18, 15.41, 14.47], [4.36, 4.62, 14.47], [-4.36, 12.33, 16.65], [-2.18, 13.87, 16.65], [-2.18, 15.41, 18.83], [4.36, 4.62, 18.83], [-4.36, 12.33, 21.01], [-2.18, 13.87, 21.01], [-2.18, 15.41, 23.19], [4.36, 4.62, 23.19], [-4.34, 12.39, 25.32], [-2.14, 13.88, 25.39], [-2.14, 15.22, 27.73], [4.39, 4.43, 27.48], [-4.22, 12.74, 29.33], [-2.12, 14.07, 30.18], [-0.01, 0.49, 8.5], [2.18, 1.73, 7.69], [2.18, 3.06, 10.02], [0.0, 4.61, 10.16], [-0.0, 0.02, 12.32], [2.18, 1.57, 12.27], [2.18, 3.08, 14.47], [0.0, 4.62, 14.47], [0.0, 0.0, 16.65], [2.18, 1.54, 16.65], [2.18, 3.08, 18.83], [0.0, 4.62, 18.83], [8.72, 6.17, 21.01], [2.18, 1.54, 21.01], [2.18, 3.08, 23.19], [0.0, 4.62, 23.19], [-0.01, 18.45, 25.38], [2.14, 1.52, 25.37], [2.19, 2.95, 27.63], [-0.03, 4.52, 27.6], [0.11, 0.32, 29.19], [2.24, 1.65, 30.01], [-0.01, 6.65, 8.5], [2.18, 7.9, 7.69], [2.18, 9.22, 10.02], [0.0, 10.77, 10.16], [-0.0, 6.19, 12.32], [2.18, 7.74, 12.27], [2.18, 9.25, 14.47], [0.0, 10.79, 14.47], [0.0, 6.17, 16.65], [2.18, 7.71, 16.65], [2.18, 9.25, 18.83], [0.0, 10.79, 18.83], [0.0, 6.17, 21.01], [2.18, 7.71, 21.01], [2.18, 9.25, 23.19], [0.0, 10.79, 23.19], [-0.01, 6.17, 25.38], [2.18, 7.69, 25.36], [2.16, 9.31, 27.47], [0.07, 10.94, 27.72], [0.03, 6.58, 29.37], [2.43, 7.72, 29.57], [-0.01, 12.82, 8.5], [2.18, 14.06, 7.69], [2.18, 15.39, 10.02], [0.0, 16.94, 10.16], [-0.0, 12.35, 12.32], [2.18, 13.9, 12.27], [2.18, 15.41, 14.47], [0.0, 16.95, 14.47], [0.0, 12.33, 16.65], [2.18, 13.87, 16.65], [2.18, 15.41, 18.83], [0.0, 16.95, 18.83], [0.0, 12.33, 21.01], [2.18, 13.87, 21.01], [2.18, 15.41, 23.19], [0.0, 16.95, 23.19], [0.02, 12.31, 25.4], [2.18, 13.88, 25.34], [-6.45, 9.16, 27.57], [0.04, 16.8, 27.51], [0.16, 12.65, 29.89], [2.25, 14.39, 30.02], [4.35, 6.65, 8.5], [6.54, 7.9, 7.69], [6.54, 9.22, 10.02], [4.36, 10.77, 10.16], [4.36, 6.19, 12.32], [6.54, 7.74, 12.27], [6.54, 9.25, 14.47], [4.36, 10.79, 14.47], [4.36, 6.17, 16.65], [6.54, 7.71, 16.65], [6.54, 9.25, 18.83], [4.36, 10.79, 18.83], [4.36, 6.17, 21.01], [6.54, 7.71, 21.01], [6.54, 9.25, 23.19], [4.36, 10.79, 23.19], [4.35, 6.12, 25.39], [6.52, 7.67, 25.28], [6.37, 9.34, 27.32], [4.26, 10.91, 27.55], [4.34, 5.92, 29.63], [6.43, 7.6, 29.25], [3.34, 12.15, 56.19], [3.36, 9.5, 56.38], [-1.83, 2.74, 55.92], [1.17, 13.37, 55.65], [1.33, 9.69, 55.08], [1.96, 15.42, 54.2], [4.92, 9.1, 54.55], [4.05, 5.34, 54.24], [1.57, 11.8, 53.81], [-2.2, 15.01, 53.66], [-3.12, 4.97, 53.3], [7.54, 6.4, 53.12], [-4.88, 8.31, 52.68], [-0.1, 14.95, 52.45], [3.72, 7.48, 52.49], [3.61, 12.03, 51.77], [-7.93, 12.33, 51.71], [6.01, 6.83, 51.31], [-0.43, 13.05, 50.96], [3.41, 9.58, 50.8], [0.01, 16.47, 50.6], [-1.91, 2.72, 50.35], [1.8, 13.13, 50.13], [1.26, 9.6, 49.73], [6.32, 4.75, 49.62], [1.95, 15.55, 49.02], [4.84, 9.16, 48.92], [3.99, 5.43, 48.52], [1.65, 11.55, 48.3], [-2.18, 14.94, 48.05], [-3.12, 5.03, 47.84], [7.52, 6.45, 47.59], [-4.93, 8.36, 47.37], [-0.02, 14.98, 46.97], [3.64, 7.5, 46.87], [3.65, 12.11, 46.26], [-7.96, 12.33, 46.16], [5.97, 6.82, 45.76], [-0.41, 13.02, 45.54], [3.42, 9.65, 45.29], [0.01, 16.47, 45.08], [-1.91, 2.72, 44.83], [1.8, 13.13, 44.61], [1.26, 9.6, 44.21], [6.32, 4.75, 44.11], [1.95, 15.55, 43.5], [4.84, 9.16, 43.4], [3.99, 5.43, 43.0], [1.65, 11.55, 42.78], [-2.18, 14.94, 42.53], [-3.12, 5.03, 42.32], [7.52, 6.45, 42.07], [-4.93, 8.36, 41.85], [-0.02, 14.98, 41.45], [3.64, 7.5, 41.35], [3.65, 12.11, 40.74], [-7.96, 12.33, 40.64], [5.97, 6.82, 40.24], [-0.41, 13.02, 40.02], [3.42, 9.65, 39.77], [0.01, 16.47, 39.56], [-1.91, 2.72, 39.31], [1.8, 13.13, 39.09], [1.26, 9.6, 38.69], [6.32, 4.75, 38.59], [1.95, 15.55, 37.98], [4.84, 9.16, 37.88], [3.99, 5.43, 37.48], [1.65, 11.55, 37.26], [-2.08, 14.93, 37.01], [-3.16, 5.04, 36.79], [7.54, 6.43, 36.61], [-4.91, 8.41, 36.28], [0.07, 14.97, 35.83], [3.57, 7.53, 35.93], [3.53, 12.17, 35.21], [-7.94, 12.29, 35.17], [5.89, 6.83, 34.88], [-0.37, 13.05, 34.38], [3.3, 9.66, 34.34], [0.26, 16.44, 33.91], [-1.91, 2.72, 33.97], [1.84, 13.27, 33.37], [1.12, 9.84, 33.3], [-2.32, 16.8, 33.6], [4.75, 9.17, 32.51], [4.37, 4.74, 31.81], [1.65, 11.56, 31.62], [-3.12, 4.97, 31.31], [6.06, 6.91, 31.96], [-1.02, 9.07, 56.19], [-1.0, 6.42, 56.38], [2.53, 5.83, 55.92], [-3.19, 10.28, 55.65], [-3.03, 6.6, 55.08], [-2.4, 12.34, 54.2], [0.56, 6.02, 54.55], [-0.31, 2.26, 54.24], [-2.79, 8.72, 53.81], [-6.56, 11.93, 53.66], [1.24, 8.05, 53.3], [3.18, 3.32, 53.12], [-0.52, 11.39, 52.68], [-4.46, 11.87, 52.45], [-0.64, 4.4, 52.49], [-0.75, 8.94, 51.77], [-3.57, 15.41, 51.71], [1.65, 3.74, 51.31], [-4.79, 9.96, 50.96], [-0.95, 6.5, 50.8], [-4.35, 13.39, 50.6], [2.45, 5.8, 50.35], [-2.55, 10.05, 50.13], [-3.09, 6.52, 49.73], [1.96, 1.67, 49.62], [-2.41, 12.46, 49.02], [0.48, 6.08, 48.92], [-0.37, 2.35, 48.52], [-2.71, 8.47, 48.3], [-6.54, 11.85, 48.05], [1.23, 8.11, 47.84], [3.16, 3.37, 47.59], [-0.57, 11.44, 47.37], [-4.38, 11.89, 46.97], [-0.72, 4.42, 46.87], [-0.71, 9.03, 46.26], [-3.6, 15.41, 46.16], [1.61, 3.74, 45.76], [-4.77, 9.94, 45.54], [-0.94, 6.56, 45.29], [-4.35, 13.39, 45.08], [2.45, 5.8, 44.83], [-2.55, 10.05, 44.61], [-3.09, 6.52, 44.21], [1.96, 1.67, 44.11], [-2.41, 12.46, 43.5], [0.48, 6.08, 43.4], [-0.37, 2.35, 43.0], [-2.71, 8.47, 42.78], [-6.54, 11.85, 42.53], [1.23, 8.11, 42.32], [3.16, 3.37, 42.07], [-0.57, 11.44, 41.85], [-4.38, 11.89, 41.45], [-0.72, 4.42, 41.35], [-0.71, 9.03, 40.74], [-3.6, 15.41, 40.64], [1.61, 3.74, 40.24], [-4.77, 9.94, 40.02], [-0.94, 6.56, 39.77], [-4.35, 13.39, 39.56], [2.45, 5.8, 39.31], [-2.55, 10.05, 39.09], [-3.09, 6.52, 38.69], [1.96, 1.67, 38.59], [-2.41, 12.46, 37.98], [0.48, 6.08, 37.88], [-0.37, 2.35, 37.48], [-2.71, 8.47, 37.26], [-6.48, 11.85, 37.02], [1.14, 8.12, 36.78], [3.1, 3.44, 36.53], [-0.56, 11.5, 36.28], [-4.34, 11.86, 35.85], [-0.69, 4.43, 35.91], [-0.86, 9.08, 35.19], [-3.64, 15.27, 35.22], [1.69, 3.98, 34.65], [-4.83, 9.96, 34.39], [-0.88, 6.4, 34.2], [-4.18, 13.32, 33.92], [2.72, 5.84, 33.39], [-2.6, 10.32, 33.43], [-3.08, 6.52, 33.19], [2.02, 1.7, 33.44], [0.51, 6.04, 32.19], [-0.31, 1.87, 32.31], [-2.16, 8.46, 32.01], [0.45, 8.4, 31.44], [-0.88, 3.69, 30.59]], "largest_force_eV_per_A": 0.021}, "notes_on_the_results": {"warnings": ["The slab of MgAs₄ carries a field, by which its levels are put 0.14 eV lower at the interface than in its middle. The values are less sure for that.", "Alone, the slab of MgAs₄ has states deep in its gap, as a face that isn't fully reconstructed does. Its bare levels, the dipole and the work may therefore be far from a real surface's, and so may the line-up where the crystals hardly bond.", "The joined cell has rearranged, moving an atom of Mg in MgAs₄ by 3.0 Å, and another search could end elsewhere.", "Alone, the slab of MgAs₄ has rearranged, moving an atom of Mg by 2.6 Å, much as in the joined cell. Its bare levels are that slab's, and the work is measured against it."]}, "run_times": ["structure search with the learned potential PET-MAD and D3 (312 atoms): 937 s on 16 vCPUs (AMD EPYC).", "r²SCAN+rVV10 potentials and edges of a bulk crystal in our DFT code, 2 runs (2 to 20 atoms): 8 to 9 s each on 16 vCPUs (AMD EPYC).", "HSE06 band edges of a bulk crystal in our DFT code, 2 runs (2 to 20 atoms): 15 to 27 s each on 16 vCPUs (AMD EPYC).", "r²SCAN+rVV10 relaxation of a slab in our DFT code, 2 runs (312 atoms): 940 to 1,730 s each on 60 vCPUs (AMD EPYC, Intel Xeon).", "r²SCAN+rVV10 single point of a slab in our DFT code, 2 runs (312 atoms): 441 to 457 s each on 60 vCPUs (AMD EPYC, Intel Xeon).", "r²SCAN+rVV10 relaxation of a slab in our DFT code, 3 runs (132 to 180 atoms): 75 to 521 s each on 16 vCPUs (AMD EPYC).", "r²SCAN+rVV10 single point of a slab in our DFT code, 3 runs (132 to 180 atoms): 73 to 178 s each on 16 vCPUs (AMD EPYC, Intel Xeon).", "r²SCAN+rVV10 relaxation of a slab in our DFT code, with no result as it stopped with an error, 4 runs: 395 to 603 s each on 16 vCPUs (AMD EPYC).", "r²SCAN+rVV10 single point of a slab in our DFT code, with no result as it stopped with an error, 4 runs: 503 to 686 s each on 16 vCPUs (AMD EPYC, Intel Xeon)."]}